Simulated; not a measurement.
{"material": "amorphous Ge₁₃Si₁₂Se₇₅", "family": "chalcogenide glasses", "design": {"Ge": 13, "As": 0, "Sb": 0, "Si": 12, "Ga": 0, "chalcogens": {"Se": 100}}, "nominal_atomic_percent": {"Ge": 13, "Si": 12, "Se": 75.0}, "method": "One small cell of this glass, which a learned potential quenched from the melt. r²SCAN-D3 in the DFT code relaxed the atoms without spin, in a cell whose volume the potential had set, and HSE06 was run on the result. A gap lies between a cell's highest filled and lowest empty levels at Γ. The gap without tail states leaves about four orbitals per hundred atoms out of each band. The formation energy is from the elements' crystals, with no correction. The quench is many orders of magnitude faster than any real melt's, and the glass has no hydrogen or pores, so a deposited film may be denser or lighter. This composition may crystallise or unmix when it is really melted. In tests r²SCAN-D3 lowered the potential's resting cells by 20 to 75 meV/atom, so the potential's structures are approximate.", "check_against_measurements": "None of these values has been checked against measurements.", "atoms_in_the_cell": {"Ge": 11, "Se": 60, "Si": 9}, "shows_crystalline_order": false, "formation_energy_ev_per_atom": -0.209, "r2scan_gap_ev": 1.406, "r2scan_gap_without_tail_states_ev": 1.825, "hse06_gap_ev": 2.074, "hse06_gap_without_tail_states_ev": 2.472, "relaxation": {"converged": true, "steps": 16, "energy_change_ev": -1.667, "largest_force_left_ev_per_angstrom": 0.048}, "structure_from_the_learned_potential": {"cubic_cell_side_angstrom": 13.875, "positions_angstrom": {"Ge": [[12.532, 13.598, 9.843], [12.713, 0.216, 6.248], [4.826, 2.817, 7.268], [0.394, 6.319, 7.245], [2.991, 5.559, 8.773], [2.992, 3.538, 11.733], [1.404, 9.8, 1.839], [10.051, 1.584, 8.355], [3.813, 0.121, 5.016], [8.49, 5.751, 13.746], [12.312, 1.721, 2.742]], "Se": [[9.381, 4.5, 11.932], [0.219, 1.454, 1.151], [4.981, 10.483, 2.265], [13.542, 4.041, 12.39], [7.713, 1.49, 8.824], [11.033, 3.695, 2.147], [10.134, 7.026, 1.048], [9.147, 1.183, 0.106], [10.898, 1.266, 10.537], [11.786, 4.652, 9.256], [6.889, 7.96, 5.862], [7.368, 4.338, 1.432], [13.234, 11.911, 5.382], [2.541, 7.939, 0.807], [2.859, 12.574, 6.659], [5.159, 5.095, 7.94], [5.329, 12.418, 12.972], [5.621, 8.004, 9.614], [12.248, 6.808, 8.435], [0.185, 5.338, 1.762], [3.558, 2.474, 5.291], [5.294, 0.128, 0.895], [3.769, 9.009, 12.98], [13.756, 6.595, 4.941], [9.871, 6.165, 4.817], [1.148, 4.923, 3.869], [0.941, 2.546, 11.043], [0.159, 9.346, 11.832], [2.212, 7.661, 7.953], [11.813, 11.376, 9.361], [2.249, 13.496, 3.317], [13.696, 13.083, 11.844], [13.266, 2.101, 4.898], [1.292, 4.198, 7.795], [11.381, 13.383, 2.623], [9.197, 8.435, 10.255], [3.746, 1.501, 8.946], [10.607, 3.721, 7.444], [5.833, 10.072, 10.792], [3.09, 5.821, 11.144], [12.973, 9.257, 1.84], [7.036, 2.131, 6.671], [8.356, 6.306, 6.607], [10.398, 13.785, 6.699], [0.036, 0.771, 8.232], [7.917, 9.954, 6.53], [10.224, 9.544, 6.315], [4.832, 2.298, 10.883], [3.052, 3.483, 0.238], [1.886, 11.738, 0.534], [6.02, 13.2, 4.58], [10.972, 10.634, 13.0], [6.827, 7.264, 13.018], [1.97, 9.806, 4.182], [8.382, 1.516, 3.54], [10.361, 8.409, 4.272], [7.766, 4.973, 10.25], [11.783, 6.864, 13.234], [8.141, 10.529, 10.543], [8.235, 11.853, 1.971]], "Si": [[12.62, 11.102, 11.493], [7.37, 7.147, 10.81], [0.781, 3.551, 0.466], [4.018, 10.968, 0.256], [9.245, 0.01, 2.062], [8.987, 2.776, 1.743], [6.065, 12.48, 2.407], [12.502, 9.022, 13.487], [1.589, 11.964, 4.859]]}}, "structure_relaxed_by_dft": {"cubic_cell_side_angstrom": 13.875, "positions_angstrom": {"Ge": [[12.825, 13.518, 9.631], [12.743, 0.032, 6.069], [4.772, 2.518, 7.662], [0.226, 6.148, 7.32], [2.929, 5.581, 8.654], [3.063, 3.844, 11.858], [1.3, 9.675, 1.748], [10.082, 1.451, 8.268], [3.903, 13.597, 5.237], [8.365, 5.79, 13.741], [12.5, 1.872, 2.627]], "Se": [[9.392, 4.705, 11.872], [0.76, 2.031, 1.536], [5.182, 10.455, 2.213], [13.668, 4.398, 12.542], [7.872, 1.082, 9.043], [11.276, 3.848, 1.981], [10.122, 6.922, 1.039], [9.114, 1.348, 0.114], [11.152, 1.168, 10.354], [11.716, 4.374, 9.192], [6.152, 7.53, 5.387], [7.497, 4.442, 1.629], [13.26, 11.712, 5.251], [2.472, 7.91, 0.594], [3.071, 11.851, 6.634], [5.052, 4.871, 7.819], [5.103, 12.654, 13.053], [5.807, 8.088, 9.406], [12.11, 6.577, 8.636], [0.397, 5.954, 1.933], [3.358, 1.957, 5.851], [5.277, 0.166, 1.09], [3.788, 9.183, 12.882], [13.077, 5.851, 5.215], [9.539, 6.434, 4.516], [1.091, 5.082, 4.017], [1.027, 2.69, 11.476], [0.139, 9.296, 11.938], [2.145, 7.561, 7.593], [12.046, 11.299, 9.251], [2.364, 13.33, 3.493], [0.142, 13.07, 11.62], [13.176, 2.039, 4.916], [1.202, 4.104, 8.016], [11.683, 13.538, 2.241], [9.275, 8.514, 10.794], [3.866, 1.352, 9.536], [10.47, 3.567, 7.292], [6.156, 10.258, 10.302], [3.06, 6.034, 10.974], [12.825, 9.473, 1.869], [6.861, 1.644, 6.985], [7.979, 6.381, 6.218], [10.465, 13.556, 6.723], [0.263, 0.581, 7.932], [6.92, 9.871, 5.631], [9.055, 9.511, 6.458], [4.905, 2.447, 11.315], [3.208, 4.219, 0.314], [1.844, 11.703, 0.687], [6.187, 13.287, 4.597], [11.053, 10.968, 12.887], [6.586, 7.153, 13.017], [1.931, 9.516, 4.052], [8.763, 1.655, 3.604], [10.385, 8.765, 4.715], [7.712, 5.026, 10.235], [11.649, 7.111, 13.117], [8.39, 10.457, 9.726], [8.446, 11.972, 2.128]], "Si": [[12.789, 11.143, 11.407], [7.355, 7.206, 10.843], [0.934, 4.098, 0.638], [4.007, 11.013, 0.321], [9.45, 0.142, 2.027], [9.183, 2.929, 1.766], [6.212, 12.47, 2.46], [12.373, 9.227, 13.517], [1.635, 11.65, 4.849]]}}, "run_times": ["a learned potential's quench at 0.5 K/ps in LAMMPS, 4 melts to a run, 4 runs (400 atoms): 4,455 to 8,179 s each on 4 vCPUs (AMD EPYC).", "a learned potential's quench of 6 small cells in LAMMPS (80 atoms): 312 s on 4 vCPUs (AMD EPYC).", "r²SCAN-D3 relaxation, 6 runs (80 atoms): 177 to 1,102 s each on 16 vCPUs (Intel Xeon).", "r²SCAN-D3 single point, 6 runs (80 atoms): 18 to 29 s each on 16 vCPUs (Intel Xeon).", "HSE06 single point, 6 runs (80 atoms): 51 to 81 s each on 16 vCPUs (AMD EPYC, Intel Xeon)."]}